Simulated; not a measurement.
{"series": "Diffusion of C along grain boundaries of Mo (bcc)", "what_changes": "the boundary", "about": "These values are gathered from the members' own records, and the series may have further members that aren't given here. A pair of members is compared in the methods that have both. The methods disagree on it if two put it in opposite orders, each by more than any stated margin, and it's otherwise too close to tell if one is within that margin. Signs are counted likewise. A percentage is null where the mean size is within the margin. Agreement between methods doesn't show that they're right.", "quantities": [{"quantity": "activation energy in the easiest direction, in eV", "methods_and_checks": ["r²SCAN forms and saddles in the DFT code, from a learned potential's search, with the other methods as single points on those structures, scaled to their own lattices. They're at 0 K, with one defect in a small periodic cell. Each activation energy counts from the lowest state in its own cell, so a boundary that binds the mover can have a higher one than the crystal and still carry more. H, B, C, N and O were made to travel only as interstitials. This sort missed its lab check, of activation energies in metals. Differences between guests in one metal were off by 0.41 eV, or 148% of their measured size. Differences between metals' self-diffusion were off by 0.50 eV, or 54% of their measured size. Most guests' measurements are of the triple product, which includes segregation, and were compared with the route's top over the guest in the perfect crystal. The median of three of our higher-energy boundaries stood for a polycrystal. Each was taken in its easiest direction, though a real polycrystal needs the harder ones too."], "members": [{"member": "Σ3 (112)[1-10] symmetric tilt boundary", "r²SCAN": 2.0, "PBEsol": 2.03, "RPBE": 1.88}, {"member": "Σ3 (110) twist boundary", "note": "For C as an interstitial, at the boundary: at its highest point along [1-12] the two sides have sheared by 0.4 Å, which one defect couldn't do to a wide boundary, so that barrier may depend on the cell's width.", "r²SCAN": 1.89, "PBEsol": 1.91, "RPBE": 1.79}, {"member": "Σ5 (310)[001] symmetric tilt boundary", "r²SCAN": 1.7, "PBEsol": 1.68, "RPBE": 1.52}, {"member": "Σ13 (431)[-111] symmetric tilt boundary", "r²SCAN": 0.63, "PBEsol": 0.71, "RPBE": 0.65}, {"member": "Σ11 (332)[1-10] symmetric tilt boundary", "r²SCAN": 1.19, "PBEsol": 1.27, "RPBE": 1.18}, {"member": "Σ13 (510)[001] symmetric tilt boundary", "r²SCAN": 1.56, "PBEsol": 1.64, "RPBE": 1.41}, {"member": "Σ7 (321)[-111] symmetric tilt boundary", "r²SCAN": 0.55, "PBEsol": 0.59, "RPBE": 0.48}, {"member": "Σ3 (111)[1-10] symmetric tilt boundary", "r²SCAN": 1.93, "PBEsol": 2.07, "RPBE": 1.87}, {"member": "Σ11 (113)[1-10] symmetric tilt boundary", "r²SCAN": 1.9, "PBEsol": 2.0, "RPBE": 1.82}, {"member": "Σ17 (530)[001] symmetric tilt boundary", "r²SCAN": 1.9, "PBEsol": 1.97, "RPBE": 1.72}, {"member": "Σ9 (114)[1-10] symmetric tilt boundary", "r²SCAN": 1.65, "PBEsol": 1.77, "RPBE": 1.59}, {"member": "Σ19 (116)[1-10] symmetric tilt boundary", "r²SCAN": 1.04, "PBEsol": 1.12, "RPBE": 0.95}, {"member": "Σ5 (210)[001] symmetric tilt boundary", "note": "For C as an interstitial, at the boundary: its highest hop along [001] moves 6 atoms at once, by 7.8 Å in all, in a cell only 7.0 Å wide, so its barrier may depend on that width.", "r²SCAN": 1.38, "PBEsol": 1.51, "RPBE": 1.32}, {"member": "Σ9 (221)[1-10] symmetric tilt boundary", "r²SCAN": 1.37, "PBEsol": 1.48, "RPBE": 1.32}, {"member": "Σ5 (001) twist boundary", "r²SCAN": 1.94, "PBEsol": 1.92, "RPBE": 1.81}], "agreement": {"margin": 0.05, "all methods": {"on_each_member's_sign": {"agree": 15, "disagree": 0}, "on_each_pair's_order": {"agree": 90, "disagree": 1, "too_close_to_tell": 14}}, "PBEsol against r²SCAN": {"on_each_member's_sign": {"agree": 15, "disagree": 0}, "on_each_pair's_order": {"agree": 90, "disagree": 0, "too_close_to_tell": 15}, "mean_difference": 0.0693, "mean_absolute_difference_as_percent_of_the_mean_size": 4.9, "mean_absolute_difference_in_changes_between_members_as_percent_of_their_mean_size": 10.8}, "RPBE against r²SCAN": {"on_each_member's_sign": {"agree": 15, "disagree": 0}, "on_each_pair's_order": {"agree": 92, "disagree": 0, "too_close_to_tell": 13}, "mean_difference": -0.088, "mean_absolute_difference_as_percent_of_the_mean_size": 6.0, "mean_absolute_difference_in_changes_between_members_as_percent_of_their_mean_size": 12.4}}}, {"quantity": "segregation energy of the lowest state, in eV (negative where it's bound)", "methods_and_checks": ["r²SCAN forms and saddles in the DFT code, from a learned potential's search, with the other methods as single points on those structures, scaled to their own lattices. They're at 0 K, with one defect in a small periodic cell. Each activation energy counts from the lowest state in its own cell, so a boundary that binds the mover can have a higher one than the crystal and still carry more. H, B, C, N and O were made to travel only as interstitials. This sort missed its lab check, of activation energies in metals. Differences between guests in one metal were off by 0.41 eV, or 148% of their measured size. Differences between metals' self-diffusion were off by 0.50 eV, or 54% of their measured size. Most guests' measurements are of the triple product, which includes segregation, and were compared with the route's top over the guest in the perfect crystal. The median of three of our higher-energy boundaries stood for a polycrystal. Each was taken in its easiest direction, though a real polycrystal needs the harder ones too."], "members": [{"member": "Σ3 (112)[1-10] symmetric tilt boundary", "r²SCAN": -1.34, "PBEsol": -1.33, "RPBE": -1.23}, {"member": "Σ3 (110) twist boundary", "note": "For C as an interstitial, at the boundary: at its highest point along [1-12] the two sides have sheared by 0.4 Å, which one defect couldn't do to a wide boundary, so that barrier may depend on the cell's width.", "r²SCAN": -1.27, "PBEsol": -1.25, "RPBE": -1.17}, {"member": "Σ5 (310)[001] symmetric tilt boundary", "r²SCAN": -2.31, "PBEsol": -2.35, "RPBE": -2.08}, {"member": "Σ13 (431)[-111] symmetric tilt boundary", "r²SCAN": -1.77, "PBEsol": -1.77, "RPBE": -1.58}, {"member": "Σ11 (332)[1-10] symmetric tilt boundary", "r²SCAN": -2.14, "PBEsol": -2.15, "RPBE": -1.98}, {"member": "Σ13 (510)[001] symmetric tilt boundary", "r²SCAN": -2.65, "PBEsol": -2.66, "RPBE": -2.36}, {"member": "Σ7 (321)[-111] symmetric tilt boundary", "r²SCAN": -1.84, "PBEsol": -1.84, "RPBE": -1.62}, {"member": "Σ3 (111)[1-10] symmetric tilt boundary", "r²SCAN": -2.43, "PBEsol": -2.4, "RPBE": -2.22}, {"member": "Σ11 (113)[1-10] symmetric tilt boundary", "r²SCAN": -3.07, "PBEsol": -3.05, "RPBE": -2.78}, {"member": "Σ17 (530)[001] symmetric tilt boundary", "r²SCAN": -2.27, "PBEsol": -2.22, "RPBE": -2.02}, {"member": "Σ9 (114)[1-10] symmetric tilt boundary", "r²SCAN": -2.73, "PBEsol": -2.77, "RPBE": -2.5}, {"member": "Σ19 (116)[1-10] symmetric tilt boundary", "r²SCAN": -2.51, "PBEsol": -2.54, "RPBE": -2.24}, {"member": "Σ5 (210)[001] symmetric tilt boundary", "note": "For C as an interstitial, at the boundary: its highest hop along [001] moves 6 atoms at once, by 7.8 Å in all, in a cell only 7.0 Å wide, so its barrier may depend on that width.", "r²SCAN": -2.31, "PBEsol": -2.34, "RPBE": -2.1}, {"member": "Σ9 (221)[1-10] symmetric tilt boundary", "r²SCAN": -2.22, "PBEsol": -2.19, "RPBE": -2.04}, {"member": "Σ5 (001) twist boundary", "r²SCAN": -2.97, "PBEsol": -2.88, "RPBE": -2.69}], "agreement": {"margin": 0.05, "all methods": {"on_each_member's_sign": {"agree": 15, "disagree": 0}, "on_each_pair's_order": {"agree": 95, "disagree": 0, "too_close_to_tell": 10}}, "PBEsol against r²SCAN": {"on_each_member's_sign": {"agree": 15, "disagree": 0}, "on_each_pair's_order": {"agree": 99, "disagree": 0, "too_close_to_tell": 6}, "mean_difference": 0.006, "mean_absolute_difference_as_percent_of_the_mean_size": 1.2, "mean_absolute_difference_in_changes_between_members_as_percent_of_their_mean_size": 6.7}, "RPBE against r²SCAN": {"on_each_member's_sign": {"agree": 15, "disagree": 0}, "on_each_pair's_order": {"agree": 97, "disagree": 0, "too_close_to_tell": 8}, "mean_difference": 0.215, "mean_absolute_difference_as_percent_of_the_mean_size": 9.5, "mean_absolute_difference_in_changes_between_members_as_percent_of_their_mean_size": 11.3}}}, {"quantity": "activation energy in the easiest direction less the perfect crystal's, in eV", "methods_and_checks": ["r²SCAN forms and saddles in the DFT code, from a learned potential's search, with the other methods as single points on those structures, scaled to their own lattices. They're at 0 K, with one defect in a small periodic cell. Each activation energy counts from the lowest state in its own cell, so a boundary that binds the mover can have a higher one than the crystal and still carry more. H, B, C, N and O were made to travel only as interstitials. This sort missed its lab check, of activation energies in metals. Differences between guests in one metal were off by 0.41 eV, or 148% of their measured size. Differences between metals' self-diffusion were off by 0.50 eV, or 54% of their measured size. Most guests' measurements are of the triple product, which includes segregation, and were compared with the route's top over the guest in the perfect crystal. The median of three of our higher-energy boundaries stood for a polycrystal. Each was taken in its easiest direction, though a real polycrystal needs the harder ones too."], "members": [{"member": "Σ3 (112)[1-10] symmetric tilt boundary", "r²SCAN": 0.68, "PBEsol": 0.7, "RPBE": 0.64}, {"member": "Σ3 (110) twist boundary", "note": "For C as an interstitial, at the boundary: at its highest point along [1-12] the two sides have sheared by 0.4 Å, which one defect couldn't do to a wide boundary, so that barrier may depend on the cell's width.", "r²SCAN": 0.57, "PBEsol": 0.57, "RPBE": 0.54}, {"member": "Σ5 (310)[001] symmetric tilt boundary", "r²SCAN": 0.38, "PBEsol": 0.34, "RPBE": 0.28}, {"member": "Σ13 (431)[-111] symmetric tilt boundary", "r²SCAN": -0.69, "PBEsol": -0.63, "RPBE": -0.59}, {"member": "Σ11 (332)[1-10] symmetric tilt boundary", "r²SCAN": -0.13, "PBEsol": -0.06, "RPBE": -0.06}, {"member": "Σ13 (510)[001] symmetric tilt boundary", "r²SCAN": 0.24, "PBEsol": 0.31, "RPBE": 0.17}, {"member": "Σ7 (321)[-111] symmetric tilt boundary", "r²SCAN": -0.77, "PBEsol": -0.74, "RPBE": -0.76}, {"member": "Σ3 (111)[1-10] symmetric tilt boundary", "r²SCAN": 0.61, "PBEsol": 0.74, "RPBE": 0.63}, {"member": "Σ11 (113)[1-10] symmetric tilt boundary", "r²SCAN": 0.58, "PBEsol": 0.66, "RPBE": 0.58}, {"member": "Σ17 (530)[001] symmetric tilt boundary", "r²SCAN": 0.59, "PBEsol": 0.64, "RPBE": 0.48}, {"member": "Σ9 (114)[1-10] symmetric tilt boundary", "r²SCAN": 0.33, "PBEsol": 0.44, "RPBE": 0.35}, {"member": "Σ19 (116)[1-10] symmetric tilt boundary", "r²SCAN": -0.28, "PBEsol": -0.21, "RPBE": -0.29}, {"member": "Σ5 (210)[001] symmetric tilt boundary", "note": "For C as an interstitial, at the boundary: its highest hop along [001] moves 6 atoms at once, by 7.8 Å in all, in a cell only 7.0 Å wide, so its barrier may depend on that width.", "r²SCAN": 0.06, "PBEsol": 0.18, "RPBE": 0.08}, {"member": "Σ9 (221)[1-10] symmetric tilt boundary", "r²SCAN": 0.05, "PBEsol": 0.15, "RPBE": 0.07}, {"member": "Σ5 (001) twist boundary", "r²SCAN": 0.62, "PBEsol": 0.59, "RPBE": 0.57}], "agreement": {"margin": 0.05, "all methods": {"on_each_member's_sign": {"agree": 14, "disagree": 0, "too_close_to_tell": 1}, "on_each_pair's_order": {"agree": 90, "disagree": 1, "too_close_to_tell": 14}}, "PBEsol against r²SCAN": {"on_each_member's_sign": {"agree": 14, "disagree": 0, "too_close_to_tell": 1}, "on_each_pair's_order": {"agree": 90, "disagree": 0, "too_close_to_tell": 15}, "mean_difference": 0.056, "mean_absolute_difference_as_percent_of_the_mean_size": 14.9, "mean_absolute_difference_in_changes_between_members_as_percent_of_their_mean_size": 11.2}, "RPBE against r²SCAN": {"on_each_member's_sign": {"agree": 14, "disagree": 0, "too_close_to_tell": 1}, "on_each_pair's_order": {"agree": 92, "disagree": 0, "too_close_to_tell": 13}, "mean_difference": -0.01, "mean_absolute_difference_as_percent_of_the_mean_size": 10.2, "mean_absolute_difference_in_changes_between_members_as_percent_of_their_mean_size": 12.5}}}, {"quantity": "activation energy of that mover's dilute flux in the easiest direction less the perfect crystal's, in eV (with the segregation energy counted)", "methods_and_checks": ["r²SCAN forms and saddles in the DFT code, from a learned potential's search, with the other methods as single points on those structures, scaled to their own lattices. They're at 0 K, with one defect in a small periodic cell. Each activation energy counts from the lowest state in its own cell, so a boundary that binds the mover can have a higher one than the crystal and still carry more. H, B, C, N and O were made to travel only as interstitials. This sort missed its lab check, of activation energies in metals. Differences between guests in one metal were off by 0.41 eV, or 148% of their measured size. Differences between metals' self-diffusion were off by 0.50 eV, or 54% of their measured size. Most guests' measurements are of the triple product, which includes segregation, and were compared with the route's top over the guest in the perfect crystal. The median of three of our higher-energy boundaries stood for a polycrystal. Each was taken in its easiest direction, though a real polycrystal needs the harder ones too."], "members": [{"member": "Σ3 (112)[1-10] symmetric tilt boundary", "r²SCAN": -0.66, "PBEsol": -0.63, "RPBE": -0.6}, {"member": "Σ3 (110) twist boundary", "note": "For C as an interstitial, at the boundary: at its highest point along [1-12] the two sides have sheared by 0.4 Å, which one defect couldn't do to a wide boundary, so that barrier may depend on the cell's width.", "r²SCAN": -0.69, "PBEsol": -0.68, "RPBE": -0.62}, {"member": "Σ5 (310)[001] symmetric tilt boundary", "r²SCAN": -1.93, "PBEsol": -2.01, "RPBE": -1.8}, {"member": "Σ13 (431)[-111] symmetric tilt boundary", "r²SCAN": -2.46, "PBEsol": -2.4, "RPBE": -2.17}, {"member": "Σ11 (332)[1-10] symmetric tilt boundary", "r²SCAN": -2.27, "PBEsol": -2.22, "RPBE": -2.04}, {"member": "Σ13 (510)[001] symmetric tilt boundary", "r²SCAN": -2.41, "PBEsol": -2.36, "RPBE": -2.19}, {"member": "Σ7 (321)[-111] symmetric tilt boundary", "r²SCAN": -2.61, "PBEsol": -2.58, "RPBE": -2.38}, {"member": "Σ3 (111)[1-10] symmetric tilt boundary", "r²SCAN": -1.82, "PBEsol": -1.67, "RPBE": -1.59}, {"member": "Σ11 (113)[1-10] symmetric tilt boundary", "r²SCAN": -2.49, "PBEsol": -2.39, "RPBE": -2.2}, {"member": "Σ17 (530)[001] symmetric tilt boundary", "r²SCAN": -1.68, "PBEsol": -1.59, "RPBE": -1.54}, {"member": "Σ9 (114)[1-10] symmetric tilt boundary", "r²SCAN": -2.41, "PBEsol": -2.33, "RPBE": -2.14}, {"member": "Σ19 (116)[1-10] symmetric tilt boundary", "r²SCAN": -2.78, "PBEsol": -2.75, "RPBE": -2.54}, {"member": "Σ5 (210)[001] symmetric tilt boundary", "note": "For C as an interstitial, at the boundary: its highest hop along [001] moves 6 atoms at once, by 7.8 Å in all, in a cell only 7.0 Å wide, so its barrier may depend on that width.", "r²SCAN": -2.24, "PBEsol": -2.17, "RPBE": -2.02}, {"member": "Σ9 (221)[1-10] symmetric tilt boundary", "r²SCAN": -2.17, "PBEsol": -2.04, "RPBE": -1.97}, {"member": "Σ5 (001) twist boundary", "r²SCAN": -2.35, "PBEsol": -2.3, "RPBE": -2.12}], "agreement": {"margin": 0.05, "all methods": {"on_each_member's_sign": {"agree": 15, "disagree": 0}, "on_each_pair's_order": {"agree": 93, "disagree": 0, "too_close_to_tell": 12}}, "PBEsol against r²SCAN": {"on_each_member's_sign": {"agree": 15, "disagree": 0}, "on_each_pair's_order": {"agree": 96, "disagree": 0, "too_close_to_tell": 9}, "mean_difference": 0.0567, "mean_absolute_difference_as_percent_of_the_mean_size": 3.3, "mean_absolute_difference_in_changes_between_members_as_percent_of_their_mean_size": 8.9}, "RPBE against r²SCAN": {"on_each_member's_sign": {"agree": 15, "disagree": 0}, "on_each_pair's_order": {"agree": 94, "disagree": 0, "too_close_to_tell": 11}, "mean_difference": 0.203, "mean_absolute_difference_as_percent_of_the_mean_size": 9.8, "mean_absolute_difference_in_changes_between_members_as_percent_of_their_mean_size": 11.9}}}]}